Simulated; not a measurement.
{"reaction": "BCl3 + CH3CH2OH → BCl2OCH2CH3 + HCl", "what": "Protolysis in the gas: the CH3CH2O of CH3CH2OH takes the place of Cl on B, and that leaves with its H.", "about": "One reaction of two uncharged molecules in the gas. The first is a precursor for atomic layer or chemical vapour deposition, a fragment of one or the product of its earlier exchanges, and the other a co-reactant, etchant, by-product or radical that it may meet. Such reactions run where doses overlap, and are only analogues of those on a surface. The reaction was listed by rule, so the same pair may react faster in another way, and its molecules may never have been made. Each is taken as a monomer, though some, such as BH3 and many of Al's, dimerise. Formulas show which atoms are joined, and no multiple bonds.", "method": {"program": "PySCF 2.15.1, in Gaussian basis sets with density fitting. Elements beyond Kr have scalar-relativistic core potentials, and lighter ones no relativity.", "search": "The learned potential OrbMol-v2 searched each molecule's shapes, conformers and spins. It sought the path from random guesses with the bonds half made, and by drawing the free molecules together, and followed each saddle down on both sides. Isomers of one complex are taken to interconvert freely.", "structures": "The lowest few forms of each molecule and the lowest path's saddles were relaxed in ωB97X-D3(BJ), in def2-TZVP with def2-SVP on C and H. So were that path's intermediates, and the reactants' complex and the deepest one where the potential binds them by over 34 kJ/mol, in one whole spin. That functional also gave the harmonic vibrations (by finite differences), the dipoles, the Mayer bond orders and the Hirshfeld charges, whose free atoms are spherical, spin-restricted Hartree–Fock ones.", "energies": "Single points on those structures in def2-TZVPD, with no counterpoise correction. ωB97M-V is the main method, and each molecule has the spin that is lowest in it. Open shells are unrestricted, and so is a singlet saddle, pair's complex or molecule with a partly filled d shell, where ωB97X-D3(BJ) finds that lower. Those states were tested for stability only in that functional, from which the others start. The d⁰ molecules of Cr, Ru and Os were tested too, unless a doubt says otherwise, but are taken as open shells only where all four functionals prefer that by 8 kJ/mol or more, since exact exchange favours it. Other singlet molecules are restricted and untested. r²SCAN has no exact exchange, and usually puts barriers too low. Spin–orbit coupling is left out, but for the levels of free O, OH and halogen atoms, which are from separate first-order PBE0 runs in our DFT code.", "CCSD(T)": "On restricted Hartree–Fock orbitals with a frozen core, in def2-TZVPP, plus MP2's change on going to def2-QZVPP. It isn't extrapolated to a complete basis. Transition metals' outer s and p shells, and the d shells of Ga to Br and In to I, are correlated in these valence bases with no counterpoise correction, which overbinds their saddles and complexes (by up to 26 kJ/mol, or 39%, in a few tests in MP2).", "thermal_terms": "Ideal gases at 1 bar, of rigid rotors with unscaled harmonic vibrations, each in one conformer. The entropy of modes under about 100 cm⁻¹ is damped by Grimme's formula. All the methods share these terms.", "rates": "Transition-state theory from the free reactants over each saddle, with Eckart's tunnelling. That is in series with their meeting, as hard spheres 5 Å across, and with the products' parting, by detailed balance with such a meeting (or for a single product, with its falling apart at kT/h). They're forward rates, in the limit of high pressure, with any complex in a steady state. An error of 10 kJ/mol changes one eightfold at 300 °C. The shared entropies' error can be tenfold too, and isn't in the spread."}, "known_errors": ["Against measurements on small molecules, ωB97M-V missed three of our five marks. Its reaction enthalpies are off by 7 kJ/mol on average (8%) in 27 cases with no transition metal, which passed, and by 20 (24%) in 14 with one, which missed. Its 16 rates of abstraction are off threefold on average, which passed. Its 12 other rates are off twentyfold, and their changes between like cases by 106%, which missed. The worst are its only two of transition metals: Ti(NMe2)4 with NH3 is ten million times too slow, for no known reason, and Fe(CO)4 with H2, which changes spin, 20,000 times too fast. Its 20 activation energies are off by 7 kJ/mol (42%), which missed. In that order CCSD(T), which lacks that Ti case, is off by 6%, 16%, elevenfold, eightfold and 21%. Four more cases have no calculated rate. Nearly all the rates are of silanes and germanes, and none is of Mo, W, Ru, Rh or Ir, nor of an exchange between centres, a silylation, an addition to an oxo or a transfer of O.", "In 47 random cases with a rate, most of them small, a separate search from other random starts gave one over ten times higher in 1 (2%), by 300,000 times, and over ten times lower in 2.", "DFT refines only the potential's lowest saddle for a stage, unless that fails. "], "molecules": {"BCl3": {"spin": "singlet", "reacting_bonds": ["B–Cl 1.74 Å, order 1.33"], "charges_e": ["B +0.16"], "dipole_D": 0.0, "symmetry_number": 6}, "CH3CH2OH": {"spin": "singlet", "reacting_bonds": ["H–O 0.96 Å, order 0.98"], "dipole_D": 1.66, "symmetry_number": 1}, "BCl2OCH2CH3": {"spin": "singlet", "reacting_bonds": ["B–O 1.33 Å, order 1.50"], "charges_e": ["B +0.21"], "dipole_D": 2.72, "symmetry_number": 1}, "HCl": {"spin": "singlet", "reacting_bonds": ["H–Cl 1.28 Å, order 0.99"], "dipole_D": 1.26, "symmetry_number": 1}}, "reaction_enthalpy_at_298_K_kJ_mol": {"ωB97M-V": -71.0, "PW6B95-D3(BJ)": -69.0, "PBE0-D3(BJ)": -64.9, "r²SCAN-D4": -68.0, "CCSD(T)": -71.5, "range": "6.6 kJ/mol, 10% of their mean size", "signs": "agree"}, "of_which_zero_point_kJ_mol": -6.5, "reaction_entropy_at_298_K_J_mol_K": -12.0, "ωB97M-V_reaction_free_energy_at_1_bar_kJ_mol": {"100 °C": -66.1, "200 °C": -64.4, "300 °C": -62.7, "400 °C": -61.1}, "paths": [{"whole_spin": "singlet", "tries": 264, "path": "The lowest found. A lower one may exist.", "stages": [{"saddle_between": "the reactants' complex and the products' complex, by descents in DFT", "imaginary_mode_cm-1": "1044i", "enthalpy_over_the_free_reactants_at_298_K_kJ_mol": {"ωB97M-V": 15.7, "PW6B95-D3(BJ)": 20.4, "PBE0-D3(BJ)": 10.6, "r²SCAN-D4": 4.3, "CCSD(T)": 21.0, "range": "16.7 kJ/mol, 116% of their mean size", "signs": "agree"}, "of_which_zero_point_kJ_mol": -6.2, "entropy_at_298_K_J_mol_K": -159.6, "parting": ["B–Cl 2.33 Å, order 0.55", "H–O 1.20 Å, order 0.41"], "forming": ["B–O 1.47 Å, order 0.96", "H–Cl 1.56 Å, order 0.52"], "charge_on_the_first_reactants_atoms_e": -0.21, "structure_Å": "Cl 0.00 0.00 0.00; B -1.35 0.18 1.10; Cl -1.38 1.52 2.24; Cl -3.23 0.37 -0.27; C -3.19 -2.63 2.89; H -3.66 -2.78 3.87; H -2.41 -3.39 2.76; H -3.97 -2.79 2.12; C -2.62 -1.24 2.80; H -3.39 -0.46 2.91; H -1.84 -1.06 3.55; O -2.00 -1.08 1.49; H -2.81 -0.82 0.65"}], "lowest_complexes_found": [{"what": "the reactants' complex", "enthalpy_over_the_free_reactants_at_298_K_kJ_mol": {"ωB97M-V": -57.0, "PW6B95-D3(BJ)": -48.4, "PBE0-D3(BJ)": -54.1, "r²SCAN-D4": -51.9, "range": "8.6 kJ/mol, 16% of their mean size", "signs": "agree"}, "entropy_at_298_K_J_mol_K": -158.7, "parting": ["B–Cl 1.82 Å, order 1.18", "H–O 0.97 Å, order 0.91"], "forming": ["B–O 1.61 Å, order 0.70", "H–Cl 2.59 Å, order 0.02"], "charge_on_the_first_reactants_atoms_e": -0.38}]}], "rates": {"°C": [100, 200, 300, 400], "log10_rate_constant_cm3_per_molecule_and_s": {"ωB97M-V": [-16.7, -16.3, -15.9, -15.6], "PW6B95-D3(BJ)": [-17.4, -16.8, -16.3, -16.0], "PBE0-D3(BJ)": [-16.0, -15.7, -15.4, -15.2], "r²SCAN-D4": [-15.2, -15.0, -14.9, -14.8], "CCSD(T)": [-17.5, -16.8, -16.4, -16.0], "range": [2.3, 1.8, 1.5, 1.2]}, "ωB97M-V_log10_chance_per_collision": [-7.3, -6.9, -6.6, -6.3], "ωB97M-V_limited_at_300_°C_by": "a saddle", "ωB97M-V_tunnelling_factor_at_the_highest_saddle": [2.0, 1.5, 1.3, 1.2]}, "run_times": ["search over shapes, conformers and spins, with the learned potential OrbMol-v2, 4 runs (2 to 11 atoms): 10 to 29 s each on 4 vCPUs (AMD EPYC, Intel Xeon).", "ωB97X-D3(BJ) relaxations and vibrations, and single points in four functionals, in PySCF, 3 runs (2 to 9 atoms): 8 to 112 s each on 4 vCPUs (AMD EPYC, Intel Xeon).", "ωB97X-D3(BJ) relaxations and vibrations, and single points in four functionals, in PySCF (11 atoms): 249 s on 8 vCPUs (AMD EPYC).", "search for a reaction's path, with the learned potential OrbMol-v2, 2 runs (13 atoms): 301 to 442 s each on 16 vCPUs (AMD EPYC).", "ωB97X-D3(BJ) saddle search and vibrations, and single points in four functionals, in PySCF (13 atoms): 1,815 s on 8 vCPUs (AMD EPYC).", "ωB97X-D3(BJ) relaxation of a complex, its vibrations, and single points in four functionals, in PySCF (13 atoms): 387 s on 8 vCPUs (AMD EPYC).", "CCSD(T) in a triple-zeta basis, and MP2 in that and a quadruple-zeta one, in PySCF (13 atoms): 1,325 s on 16 vCPUs (AMD EPYC).", "CCSD(T) in a triple-zeta basis, and MP2 in that and a quadruple-zeta one, in PySCF, 3 runs (2 to 9 atoms): 4 to 73 s each on 4 vCPUs (AMD EPYC, Intel Xeon).", "CCSD(T) in a triple-zeta basis, and MP2 in that and a quadruple-zeta one, in PySCF (11 atoms): 585 s on 8 vCPUs (AMD EPYC)."]}